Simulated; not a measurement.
{"film": "Pt2Si", "about": "The clean faces of a conductor for atomic layer deposition.", "method": "Plane-wave PAW DFT, with no Hubbard U or spin–orbit coupling. rev-vdW-DF2 made the structures, and the other functionals are single points on those. Each energy had a search for lower electronic states, and is extrapolated to no smearing. optB88-vdW is close kin to rev-vdW-DF2, so their agreement shows little, and RPBE has no dispersion, which leaves layered and molecular crystals strained or unbound. Each slab is at least 12 Å thick, with the same ending on both sides and its middle held, and was shaken and relaxed in the face's smallest cell, so no larger reconstruction was searched. optB88-vdW and RPBE have spin on a slab only where rev-vdW-DF2 found a moment. Only up to nine faces with the smallest cells were tried, and none whose two sides can't be alike. Surface energies are at the middle of the range of chemical potentials, whose limits are where the film lies beside its neighbours among the solids that were calculated, by each functional's static energies. The indices are those of a cell with sides of 3.955, 3.955 and 6.008 Å.", "lab_check": "These surface energies and work functions haven't been checked against measurements.", "crystal_in_rev-vdW-DF2": {"space_group": "I4/mmm (139)", "cell_of_the_indices": {"a_Å": 3.955, "b_Å": 3.955, "c_Å": 6.008, "alpha": 90.0, "beta": 90.0, "gamma": 90.0}}, "Si-poor_and_rich_neighbours": {"rev-vdW-DF2": ["Pt", "Pt6Si5"], "r²SCAN+rVV10": ["Pt", "Pt6Si5"], "optB88-vdW": ["Pt", "Pt6Si5"], "RPBE": ["Pt", "Pt6Si5"]}, "faces": [{"face": "(101), ending 1", "outer_planes_as_cut_with_their_depths_in_Å": "Pt 0.0; Si 0.8; Pt 1.7; Pt 3.3", "cell_in_Å²": 14.2, "surface_energy_in_J/m²": {"rev-vdW-DF2": 1.49, "r²SCAN+rVV10": 1.7, "optB88-vdW": 1.41, "RPBE": 1.08}, "work_function_in_eV": {"rev-vdW-DF2": 5.2, "r²SCAN+rVV10": 5.07, "optB88-vdW": 5.23, "RPBE": 4.81}, "largest_move_in_rev-vdW-DF2_in_Å": 0.41}, {"face": "(112)", "outer_planes_as_cut_with_their_depths_in_Å": "Pt2Si 0.0; Pt2Si 2.0; Pt2Si 4.1; Pt2Si 6.1", "cell_in_Å²": 23.0, "surface_energy_in_J/m²": {"rev-vdW-DF2": 1.6, "r²SCAN+rVV10": 1.83, "optB88-vdW": 1.5, "RPBE": 1.16}, "work_function_in_eV": {"rev-vdW-DF2": 5.45, "r²SCAN+rVV10": 5.38, "optB88-vdW": 5.46, "RPBE": 5.09}, "largest_move_in_rev-vdW-DF2_in_Å": 0.46}, {"face": "(213), ending 1", "outer_planes_as_cut_with_their_depths_in_Å": "Pt 0.0; Si 0.3; Pt 0.7; Pt 1.3", "cell_in_Å²": 35.4, "surface_energy_in_J/m²": {"rev-vdW-DF2": 1.62, "r²SCAN+rVV10": 1.84, "optB88-vdW": 1.52, "RPBE": 1.18}, "work_function_in_eV": {"rev-vdW-DF2": 5.34, "r²SCAN+rVV10": 5.24, "optB88-vdW": 5.36, "RPBE": 4.97}, "largest_move_in_rev-vdW-DF2_in_Å": 0.48}, {"face": "(301), ending 1", "outer_planes_as_cut_with_their_depths_in_Å": "Pt 0.0; Si 0.3; Pt 0.6; Pt 1.3", "cell_in_Å²": 36.5, "surface_energy_in_J/m²": {"rev-vdW-DF2": 1.72, "r²SCAN+rVV10": 1.98, "optB88-vdW": 1.6, "RPBE": 1.24}, "work_function_in_eV": {"rev-vdW-DF2": 5.31, "r²SCAN+rVV10": 5.21, "optB88-vdW": 5.33, "RPBE": 4.94}, "largest_move_in_rev-vdW-DF2_in_Å": 0.52}, {"face": "(100)", "outer_planes_as_cut_with_their_depths_in_Å": "Pt2Si 0.0; Pt2Si 2.0; Pt2Si 4.0; Pt2Si 5.9", "cell_in_Å²": 23.8, "surface_energy_in_J/m²": {"rev-vdW-DF2": 1.76, "r²SCAN+rVV10": 2.04, "optB88-vdW": 1.64, "RPBE": 1.28}, "work_function_in_eV": {"rev-vdW-DF2": 5.41, "r²SCAN+rVV10": 5.33, "optB88-vdW": 5.43, "RPBE": 5.04}, "largest_move_in_rev-vdW-DF2_in_Å": 0.12}, {"face": "(213), ending 2", "outer_planes_as_cut_with_their_depths_in_Å": "Si 0.0; Pt 0.3; Pt 1.0; Si 1.3", "cell_in_Å²": 35.4, "surface_energy_in_J/m²": {"rev-vdW-DF2": 1.76, "r²SCAN+rVV10": 2.02, "optB88-vdW": 1.63, "RPBE": 1.35}, "rev-vdW-DF2_at_the_Si-poor_and_rich_limits": [1.92, 1.59], "work_function_in_eV": {"rev-vdW-DF2": 5.21, "r²SCAN+rVV10": 5.17, "optB88-vdW": 5.24, "RPBE": 4.9}, "largest_move_in_rev-vdW-DF2_in_Å": 0.34}, {"face": "(001), ending 1", "outer_planes_as_cut_with_their_depths_in_Å": "Si 0.0; Pt2 1.5; Si 3.0; Pt2 4.5", "cell_in_Å²": 15.6, "surface_energy_in_J/m²": {"rev-vdW-DF2": 1.8, "r²SCAN+rVV10": 2.11, "optB88-vdW": 1.67, "RPBE": 1.47}, "rev-vdW-DF2_at_the_Si-poor_and_rich_limits": [2.17, 1.42], "work_function_in_eV": {"rev-vdW-DF2": 5.03, "r²SCAN+rVV10": 5.03, "optB88-vdW": 5.07, "RPBE": 4.8}, "largest_move_in_rev-vdW-DF2_in_Å": 0.05}, {"face": "(103), ending 2", "outer_planes_as_cut_with_their_depths_in_Å": "Si 0.0; Pt 0.4; Pt 1.3; Si 1.8", "cell_in_Å²": 26.3, "surface_energy_in_J/m²": {"rev-vdW-DF2": 1.83, "r²SCAN+rVV10": 2.1, "optB88-vdW": 1.72, "RPBE": 1.46}, "rev-vdW-DF2_at_the_Si-poor_and_rich_limits": [2.06, 1.61], "work_function_in_eV": {"rev-vdW-DF2": 5.01, "r²SCAN+rVV10": 4.95, "optB88-vdW": 5.04, "RPBE": 4.72}, "largest_move_in_rev-vdW-DF2_in_Å": 0.25}, {"face": "(103), ending 1", "outer_planes_as_cut_with_their_depths_in_Å": "Pt 0.0; Si 0.4; Pt 0.9; Pt 1.8", "cell_in_Å²": 26.3, "surface_energy_in_J/m²": {"rev-vdW-DF2": 1.86, "r²SCAN+rVV10": 2.15, "optB88-vdW": 1.72, "RPBE": 1.4}, "work_function_in_eV": {"rev-vdW-DF2": 5.26, "r²SCAN+rVV10": 5.14, "optB88-vdW": 5.29, "RPBE": 4.88}, "largest_move_in_rev-vdW-DF2_in_Å": 0.21}, {"face": "(301), ending 2", "outer_planes_as_cut_with_their_depths_in_Å": "Si 0.0; Pt 0.3; Pt 1.0; Si 1.3", "cell_in_Å²": 36.5, "surface_energy_in_J/m²": {"rev-vdW-DF2": 1.86, "r²SCAN+rVV10": 2.15, "optB88-vdW": 1.72, "RPBE": 1.43}, "rev-vdW-DF2_at_the_Si-poor_and_rich_limits": [2.02, 1.7], "work_function_in_eV": {"rev-vdW-DF2": 5.18, "r²SCAN+rVV10": 5.13, "optB88-vdW": 5.21, "RPBE": 4.86}, "largest_move_in_rev-vdW-DF2_in_Å": 0.39}, {"face": "(211), ending 2", "outer_planes_as_cut_with_their_depths_in_Å": "Si 0.0; Pt 0.4; Pt 1.3; Si 1.7", "cell_in_Å²": 27.7, "surface_energy_in_J/m²": {"rev-vdW-DF2": 1.87, "r²SCAN+rVV10": 2.14, "optB88-vdW": 1.75, "RPBE": 1.47}, "rev-vdW-DF2_at_the_Si-poor_and_rich_limits": [2.08, 1.66], "work_function_in_eV": {"rev-vdW-DF2": 4.79, "r²SCAN+rVV10": 4.7, "optB88-vdW": 4.82, "RPBE": 4.48}, "largest_move_in_rev-vdW-DF2_in_Å": 0.38}, {"face": "(101), ending 2", "outer_planes_as_cut_with_their_depths_in_Å": "Si 0.0; Pt 0.8; Pt 2.5; Si 3.3", "cell_in_Å²": 14.2, "surface_energy_in_J/m²": {"rev-vdW-DF2": 1.89, "r²SCAN+rVV10": 2.19, "optB88-vdW": 1.73, "RPBE": 1.54}, "rev-vdW-DF2_at_the_Si-poor_and_rich_limits": [2.3, 1.48], "work_function_in_eV": {"rev-vdW-DF2": 4.89, "r²SCAN+rVV10": 4.88, "optB88-vdW": 4.92, "RPBE": 4.64}, "largest_move_in_rev-vdW-DF2_in_Å": 0.23}, {"face": "(110), ending 1", "outer_planes_as_cut_with_their_depths_in_Å": "Si 0.0; Pt2 1.4; Si 2.8; Pt2 4.2", "cell_in_Å²": 16.8, "surface_energy_in_J/m²": {"rev-vdW-DF2": 1.89, "r²SCAN+rVV10": 2.19, "optB88-vdW": 1.77, "RPBE": 1.55}, "rev-vdW-DF2_at_the_Si-poor_and_rich_limits": [2.24, 1.55], "work_function_in_eV": {"rev-vdW-DF2": 4.59, "r²SCAN+rVV10": 4.55, "optB88-vdW": 4.64, "RPBE": 4.36}, "largest_move_in_rev-vdW-DF2_in_Å": 0.09}, {"face": "(103), ending 3", "outer_planes_as_cut_with_their_depths_in_Å": "Pt 0.0; Pt 0.9; Si 1.3; Pt 1.8", "cell_in_Å²": 26.3, "surface_energy_in_J/m²": {"rev-vdW-DF2": 1.94, "r²SCAN+rVV10": 2.23, "optB88-vdW": 1.81, "RPBE": 1.46}, "rev-vdW-DF2_at_the_Si-poor_and_rich_limits": [1.72, 2.16], "work_function_in_eV": {"rev-vdW-DF2": 5.51, "r²SCAN+rVV10": 5.35, "optB88-vdW": 5.54, "RPBE": 5.09}, "largest_move_in_rev-vdW-DF2_in_Å": 0.31}, {"face": "(001), ending 2", "outer_planes_as_cut_with_their_depths_in_Å": "Pt2 0.0; Si 1.5; Pt2 3.0; Si 4.5", "cell_in_Å²": 15.6, "surface_energy_in_J/m²": {"rev-vdW-DF2": 1.99, "r²SCAN+rVV10": 2.3, "optB88-vdW": 1.85, "RPBE": 1.5}, "rev-vdW-DF2_at_the_Si-poor_and_rich_limits": [1.62, 2.37], "work_function_in_eV": {"rev-vdW-DF2": 5.78, "r²SCAN+rVV10": 5.63, "optB88-vdW": 5.81, "RPBE": 5.34}, "largest_move_in_rev-vdW-DF2_in_Å": 0.13}, {"face": "(211), ending 1", "outer_planes_as_cut_with_their_depths_in_Å": "Pt 0.0; Si 0.4; Pt 0.8; Pt 1.7", "cell_in_Å²": 27.7, "surface_energy_in_J/m²": {"rev-vdW-DF2": 2.01, "r²SCAN+rVV10": 2.34, "optB88-vdW": 1.86, "RPBE": 1.52}, "work_function_in_eV": {"rev-vdW-DF2": 5.1, "r²SCAN+rVV10": 4.94, "optB88-vdW": 5.13, "RPBE": 4.71}, "largest_move_in_rev-vdW-DF2_in_Å": 0.36}, {"face": "(211), ending 3", "outer_planes_as_cut_with_their_depths_in_Å": "Pt 0.0; Pt 0.8; Si 1.3; Pt 1.7", "cell_in_Å²": 27.7, "surface_energy_in_J/m²": {"rev-vdW-DF2": 2.04, "r²SCAN+rVV10": 2.37, "optB88-vdW": 1.9, "RPBE": 1.55}, "rev-vdW-DF2_at_the_Si-poor_and_rich_limits": [1.83, 2.25], "work_function_in_eV": {"rev-vdW-DF2": 5.51, "r²SCAN+rVV10": 5.35, "optB88-vdW": 5.54, "RPBE": 5.1}, "largest_move_in_rev-vdW-DF2_in_Å": 0.71}, {"face": "(213), ending 3", "outer_planes_as_cut_with_their_depths_in_Å": "Pt 0.0; Pt 0.7; Si 1.0; Pt 1.3", "cell_in_Å²": 35.4, "surface_energy_in_J/m²": {"rev-vdW-DF2": 2.05, "r²SCAN+rVV10": 2.34, "optB88-vdW": 1.92, "RPBE": 1.56}, "rev-vdW-DF2_at_the_Si-poor_and_rich_limits": [1.89, 2.22], "work_function_in_eV": {"rev-vdW-DF2": 5.1, "r²SCAN+rVV10": 4.93, "optB88-vdW": 5.13, "RPBE": 4.69}, "largest_move_in_rev-vdW-DF2_in_Å": 0.51}, {"face": "(301), ending 3", "outer_planes_as_cut_with_their_depths_in_Å": "Pt 0.0; Pt 0.6; Si 1.0; Pt 1.3", "cell_in_Å²": 36.5, "surface_energy_in_J/m²": {"rev-vdW-DF2": 2.14, "r²SCAN+rVV10": 2.46, "optB88-vdW": 1.99, "RPBE": 1.61}, "rev-vdW-DF2_at_the_Si-poor_and_rich_limits": [1.98, 2.3], "work_function_in_eV": {"rev-vdW-DF2": 5.07, "r²SCAN+rVV10": 4.89, "optB88-vdW": 5.1, "RPBE": 4.66}, "largest_move_in_rev-vdW-DF2_in_Å": 0.52}, {"face": "(110), ending 2", "outer_planes_as_cut_with_their_depths_in_Å": "Pt2 0.0; Si 1.4; Pt2 2.8; Si 4.2", "cell_in_Å²": 16.8, "surface_energy_in_J/m²": {"rev-vdW-DF2": 2.26, "r²SCAN+rVV10": 2.64, "optB88-vdW": 2.09, "RPBE": 1.7}, "rev-vdW-DF2_at_the_Si-poor_and_rich_limits": [1.91, 2.61], "work_function_in_eV": {"rev-vdW-DF2": 5.58, "r²SCAN+rVV10": 5.39, "optB88-vdW": 5.6, "RPBE": 5.12}, "largest_move_in_rev-vdW-DF2_in_Å": 0.12}, {"face": "(101), ending 3", "outer_planes_as_cut_with_their_depths_in_Å": "Pt 0.0; Pt 1.7; Si 2.5; Pt 3.3", "cell_in_Å²": 14.2, "surface_energy_in_J/m²": {"rev-vdW-DF2": 2.66, "r²SCAN+rVV10": 3.02, "optB88-vdW": 2.5, "RPBE": 2.08}, "rev-vdW-DF2_at_the_Si-poor_and_rich_limits": [2.25, 3.07], "work_function_in_eV": {"rev-vdW-DF2": 4.73, "r²SCAN+rVV10": 4.47, "optB88-vdW": 4.77, "RPBE": 4.27}, "largest_move_in_rev-vdW-DF2_in_Å": 0.43}], "lowest": {"rev-vdW-DF2": "(101), ending 1", "r²SCAN+rVV10": "(101), ending 1", "optB88-vdW": "(101), ending 1", "RPBE": "(101), ending 1"}, "lowest_slab_in_rev-vdW-DF2": {"cell": {"a_Å": 3.955, "b_Å": 4.104, "c_Å": 28.0, "alpha": 90.0, "beta": 90.0, "gamma": 118.805}, "fractional_positions": "Pt 0.6497 0.2993 0.2232; Si 0.3196 0.6390 0.2412; Pt 0.9817 0.9632 0.2751; Pt 0.3121 0.6241 0.3318; Si 0.9824 0.9647 0.3621; Pt 0.6537 0.3074 0.3911; Pt 0.9997 0.9994 0.4502; Si 0.6741 0.3482 0.4797; Pt 0.3485 0.6970 0.5092; Pt 0.6947 0.3893 0.5684; Si 0.3661 0.7321 0.5974; Pt 0.0364 0.0728 0.6276; Pt 0.3669 0.7338 0.6844; Si 0.0290 0.0580 0.7183; Pt 0.6989 0.3977 0.7363"}, "run_times": ["rev-vdW-DF2 relaxation of a slab, 21 runs (13 to 31 atoms): 18 to 334 s each on 16 vCPUs (AMD EPYC, Intel Xeon).", "rev-vdW-DF2 single point, with a search for lower electronic states, 21 runs (13 to 31 atoms): 36 to 329 s each on 16 vCPUs (AMD EPYC, Intel Xeon).", "r²SCAN+rVV10 single point, with a search for lower electronic states, 21 runs (13 to 31 atoms): 88 to 997 s each on 16 vCPUs (AMD EPYC, Intel Xeon).", "optB88-vdW single point, with a search for lower electronic states, 21 runs (13 to 31 atoms): 14 to 101 s each on 16 vCPUs (AMD EPYC, Intel Xeon).", "RPBE single point, with a search for lower electronic states, 21 runs (13 to 31 atoms): 11 to 92 s each on 16 vCPUs (AMD EPYC, Intel Xeon)."]}